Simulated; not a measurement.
{"formula": "Sc3P2Se", "space_group": "P6_3/mmc", "property": "plasma frequency and Fermi velocity", "method": {"name": "r²SCAN", "program": "The DFT code and BoltzTraP2 26.3.1", "known_error": "In our tests on 28 metals, its plasma frequencies missed the measured ones by 13% in the median and were mostly too high, most of all in the magnets Fe and FeSn, at 1.7 and 2.6 times the measured."}, "notes": ["BoltzTraP2 interpolated the bands from 456 irreducible k-points. The sums over the Fermi surface are at 300 K, without spin–orbit coupling. The plasma frequency is Drude's, unscreened. All electrons are taken to have one mean free path λ, which isn't calculated. Correlations that make electrons heavier are left out."], "caution": "The crystal's structure or ground state is in some doubt; see the notes after the results.", "structure": {"cell": {"a": 3.781, "c": 18.774}, "sites": [["Sc", "2a", 0, 0, 0], ["Sc", "4f", "1/3", "2/3", 0.1553], ["P", "4f", "1/3", "2/3", 0.5814], ["Se", "2b", 0, 0, 0.25]], "relaxed_in": "r²SCAN", "starting_structure": "a guess, made by putting other elements into another crystal's structure, and relaxing or resizing it with learned potentials"}, "values": {"plasma_frequency_eV": 3.22, "rms_fermi_velocity_1e5_m_per_s": 5.53, "resistivity_times_mean_free_path_1e-16_ohm_m2": 26.4, "lowest_plasma_frequency_eV": 0.74, "highest_plasma_frequency_eV": 3.91, "resistivity_times_mean_free_path_along_best_axis_1e-16_ohm_m2": 18.0, "resistivity_times_mean_free_path_along_worst_axis_1e-16_ohm_m2": 431}, "ground_state": {"method": "r²SCAN", "program": "dft", "energy_above_hull_meV_per_atom": 0, "magnetic_order": "none"}, "notes_on_the_results": {"notes": ["The plasma frequency is 3.91 eV in the ab plane and 0.74 along c, with a root mean square of 3.22. On their own k-mesh, these sums have 0.25 states per eV and atom at the Fermi level.", "The resistivity times λ is 18.0 × 10⁻¹⁶ Ω m² in the ab plane and 431 along c, with a harmonic mean of 26.4.", "The remaining notes are on the crystal's structure and ground state.", "Learned potentials relaxed some other structures of this formula and put them higher, and DFT didn't calculate them, so one may still be lower."]}, "run_times": {"this_property": ["r²SCAN single point with band energies (12 atoms, 363 k-points, bands at 38 k-points): 17 s on 4 vCPUs (AMD EPYC).", "r²SCAN single point with band energies, 6 runs (12 atoms, 363 k-points): from 10 s (bands at 183 k-points) to 19 s (bands at 320 k-points) on 16 vCPUs (AMD EPYC), summing to 89 s.", "BoltzTraP2, band interpolation and Boltzmann transport, 4 runs (12 atoms): from 3 s (3 bands, 38 irreducible k-points) to 4 s (4 bands, 456 irreducible k-points) on 4 vCPUs (AMD EPYC), summing to 13 s.", "Together these used 26 vCPU-minutes."]}}